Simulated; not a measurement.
{"formula": "LiTl2CmCl6", "space_group": "P-1", "property": "Bader charges", "method": {"name": "r²SCAN+rVV10, with Bader's analysis of the density", "program": "our DFT code", "known_error": "In our tests on over 100 crystals, our DFT code's and VASP's mean charges of an element differed by 0.01 e in the median, and by about 0.3 e at most, in perchlorates, where our DFT code's match a calculation with all the electrons."}, "notes": ["A Bader charge is not an oxidation state: in a salt it's usually smaller, and in an alloy it also counts how the atoms share the space.", "Our own script averages the atoms' charges, and gives any maximum of the density on a bond between two like atoms of a non-metal or metalloid to those atoms.", "The values leave out spin–orbit coupling.", "The remaining notes are on the crystal's structure and ground state.", "Nearly all the compounds of Cm from which the hull is built are copies of like elements' compounds, so a missing competing phase is likelier than usual.", "Without spin–orbit coupling, the gap in r²SCAN+rVV10 of a halide of Tl or Pb is typically about 10% too narrow.", "With spin–orbit coupling a gap in r²SCAN+rVV10 is usually too narrow, so it needn't be nearer the real one than the gap without.", "r²SCAN+rVV10 can choose the wrong magnetic order, or give one to a crystal that really has none."], "structure": {"cell": {"a": 7.257, "b": 7.311, "c": 10.126, "alpha": 89.71, "beta": 89.71, "gamma": 87.6}, "sites": [["Li", "1a", 0, 0, 0], ["Li", "1h", 0.5, 0.5, 0.5], ["Tl", "2i", 0.0067, 0.5017, 0.745], ["Tl", "2i", 0.4954, 0.9933, 0.238], ["Cm", "1b", 0, 0, 0.5], ["Cm", "1e", 0.5, 0.5, 0], ["Cl", "2i", 0.0553, 0.9391, 0.2416], ["Cl", "2i", 0.2208, 0.2878, 0.4974], ["Cl", "2i", 0.24, 0.7585, 0.9425], ["Cl", "2i", 0.2479, 0.2412, 0.0025], ["Cl", "2i", 0.287, 0.77, 0.5567], ["Cl", "2i", 0.4444, 0.5589, 0.2587]], "relaxed_in": "r²SCAN+rVV10", "starting_structure": "a guess, made by putting other elements into another crystal's structure, with its cell estimated from like compounds, by learned potentials and a fit to DFT's volumes"}, "values": {"mean_charges_e": {"Li": 0.92, "Tl": 0.78, "Cm": 2.04, "Cl": -0.75}, "mean_basin_volumes_Å3": {"Li": 3.6, "Tl": 31.9, "Cm": 18.6, "Cl": 30.4}}, "ground_state": {"method": "r²SCAN+rVV10", "program": "our DFT code", "energy_above_hull_meV_per_atom": 42, "magnetic_order": "ferrimagnetic", "kind_of_order_is_decided_in_this_method": false}, "notes_on_the_results": {"notes": ["The remaining notes are on the crystal's structure and ground state.", "The magnetic order is undecided, since the lowest states are too close to rank with confidence. Its opposed Cm moments are equal, as in an antiferromagnet, and it counts as ferrimagnetic only because no symmetry relates their sites. The spins lie 7.1 Å or more apart and hardly couple, so they would be paramagnetic at all but the lowest temperatures."]}, "run_times": {"this_property": ["Our DFT code, r²SCAN+rVV10 single point with Bader charges (20 atoms, 72 k-points, spin-polarised): 90 s on 16 vCPUs (Intel Xeon)."]}}